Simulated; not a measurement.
{"formula": "Ra(BF4)2", "space_group": "C2/m", "property": "Bader charges", "method": {"name": "r²SCAN, with Bader's analysis of the density", "program": "our DFT code", "known_error": "In our tests on over 100 crystals, our DFT code's and VASP's mean charges of an element differed by 0.01 e in the median, and by about 0.3 e at most, in perchlorates, where our DFT code's match a calculation with all the electrons."}, "notes": ["A Bader charge is not an oxidation state: in a salt it's usually smaller, and in an alloy it also counts how the atoms share the space.", "Our own script averages the atoms' charges, and gives any maximum of the density on a bond between two like atoms of a non-metal or metalloid to those atoms.", "The values leave out spin–orbit coupling.", "The remaining notes are on the crystal's structure and ground state.", "Nearly all the compounds of Ra from which the hull is built are copies of like elements' compounds, so a missing competing phase is likelier than usual.", "The gap of a halide in r²SCAN is typically 25 to 35% too narrow, by our tests."], "structure": {"cell": {"a": 12.761, "b": 5.112, "c": 4.805, "beta": 111.36}, "sites": [["Ra", "2a", 0, 0, 0], ["B", "4i", 0.3484, 0, 0.2822], ["F", "4i", 0.2321, 0, 0.1483], ["F", "4i", 0.3975, 0, 0.0603], ["F", "8j", 0.1144, 0.2748, 0.5436]], "relaxed_in": "r²SCAN", "starting_structure": "a guess, made by putting other elements into another crystal's structure, with its cell estimated from like compounds, by learned potentials and a fit to DFT's volumes"}, "values": {"mean_charges_e": {"Ra": 1.85, "B": 2.52, "F": -0.86}, "mean_basin_volumes_Å3": {"Ra": 26.6, "B": 1.0, "F": 14.5}}, "ground_state": {"method": "r²SCAN", "program": "our DFT code", "energy_above_hull_meV_per_atom": 0, "magnetic_order": "none"}, "run_times": {"this_property": ["Our DFT code, r²SCAN single point with Bader charges (11 atoms, 256 k-points): 39 s on 4 vCPUs (Intel Xeon)."]}}